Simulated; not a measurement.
{"material": "I4/mmm Ba₂PbO₄(001) on Fm-3m K₂SnCl₆(100)", "family": "junctions of semiconductors and insulators", "design": {"substrate": "K2SnCl6", "film": "Ba2PbO4", "fit": 1}, "method": "One abrupt interface between two stoichiometric slabs in vacuum, at 0 K, with the film strained to the substrate. Indices are on the axes of each space group's standard setting. Each crystal was relaxed beforehand in r²SCAN+rVV10 in VASP. The learned potential PET-MAD ranked its faces and endings, and with D3 chose the arrangement, and but for magnetic metals and some other magnets set the film's thinning and inner displacements and each slab's far face, which DFT holds as they are. r²SCAN+rVV10 in our DFT code (PAW, 480 eV, dipole correction) relaxed up to 6 Å on each side of the interface, and the same atoms of each slab alone, for up to three pairs of endings. The values are those of the pair with the highest work of separation less the cost of its two cuts, which is the potential's less what the bare slabs gain in DFT. Band edges are those of the unstrained bulk crystals in HSE06, plus any spin–orbit shift from r²SCAN in VASP, lined up by the atoms' potentials in each slab's middle, and followed to the interface along any field there.", "check_against_measurements": {"summary": "The valence offsets were compared with published measurements on 103 pairs, whatever face was measured, and the conduction offsets on 40, many of them derived from measured gaps. They were 0.91 and 0.93 eV off (root mean square). Half of the valence offsets were within 0.38 eV, but 19 missed by over 1 eV, and the worst by 3.9 eV. Sorted afterwards, those with a face that is said to be made neutral by a partly filled plane, or with a warning of a field, did no better than predicting no change, and those with a gap of over 6 eV were about 1.2 eV off. The work and the dipole are unchecked. About a fifth of the library was added after this comparison: most of its magnets, ordered alloys and semimetals, every crystal of over 24 atoms, and those with Pr, Nd or a noble gas.", "properties": {"valence offset": {"bar": "missed, with a mean error in a change of 0.92 eV, against a bar of 0.35 and 1.76 for predicting no change", "least_change_taken_as_resolved": "0.95 eV"}, "conduction offset": {"bar": "missed, with a mean error in a change of 0.70 eV, against a bar of 0.35 and 1.42 for predicting no change", "least_change_taken_as_resolved": "0.95 eV"}}}, "known_limit": "Our DFT code often warns that a k-mesh, which is shifted off Γ, lacks the crystal's symmetry. For 107 bulk crystals with that warning, the HSE06 gaps were within 0.1 eV of VASP's. Its effect on the slabs is untested.", "warnings": ["Nothing tests how far the two crystals would react in time, or whether this interface could be grown. Other faces, endings or oxygen contents can give very different values."], "caution": "Some of these results are doubtful; see the notes after them.", "substrate": {"formula": "K2SnCl6", "space_group": "Fm-3m", "lattice_lengths_A": [9.881, 9.881, 9.881], "face": "(100)", "cells_in_the_ending": 1, "outer_planes_before_relaxing": "KCl, SnCl₄ at 2.5 Å (the cut goes through a plane of K₂Cl₂, and leaves it partly filled, with KCl)", "on_the_relaxed_bare_face": "each element's outermost atom lies at a depth of 0.0 Å for Cl, 0.6 Å for K and 2.5 Å for Sn", "hse06_gap_eV": 3.7, "r2scan_rvv10_gap_without_spin_orbit_coupling_eV": 2.86, "spin_orbit_coupling_included": true, "bare_ionisation_energy_eV": 6.92, "bare_electron_affinity_eV": 3.22}, "film": {"formula": "Ba2PbO4", "space_group": "I4/mmm", "lattice_lengths_A": [4.31, 4.31, 13.245], "face": "(001)", "cells_in_the_ending": 1, "outer_planes_before_relaxing": "BaO, PbO₂ at 2.2 Å", "on_the_relaxed_bare_face": "each element's outermost atom lies at a depth of 0.0 Å for O, 0.3 Å for Ba and 2.1 Å for Pb", "note": "The lattice lengths are the unstrained crystal's, and the bare levels the strained film's.", "hse06_gap_eV": 2.41, "r2scan_rvv10_gap_without_spin_orbit_coupling_eV": 1.74, "spin_orbit_coupling_included": true, "bare_ionisation_energy_eV": 4.86, "bare_electron_affinity_eV": 2.46}, "fit": "5 cells of Ba₂PbO₄(001) on 2 of K₂SnCl₆(100), with [120] along [001], in 97.6 Å² and 177 atoms; the film is strained by +2.5% and +2.5% in the plane and −1.4% along its normal", "values": {"valence_offset_eV": 2.36, "conduction_offset_eV": 1.08, "work_of_separation_J_per_m2": 0.33, "shortest_distance_across_A": 2.51, "interface_dipole_eV": 0.31, "alignment": "staggered (type II), with the lower conduction edge in K₂SnCl₆ and the higher valence edge in Ba₂PbO₄"}, "standard_errors": {}, "definitions": {"valence_offset_eV": "The film's valence edge less the substrate's.", "conduction_offset_eV": "The film's conduction edge less the substrate's.", "work_of_separation_J_per_m2": "The energy to part the interface into two relaxed slabs, with the film still strained.", "shortest_distance_across_A": "The shortest distance between an atom of the substrate and one of the film.", "interface_dipole_eV": "How far joining raises the film's levels against the substrate's, from where a common vacuum level puts them."}, "search": ["the learned potential PET-MAD, with D3's dispersion, relaxed 32 placings, and has a work of separation of 0.37 J/m² for this one", "K₂SnCl₆ ends, before relaxing and in one cell of its face, in KCl, SnCl₄ at 2.5 Å (the cut goes through a plane of K₂Cl₂, and leaves it partly filled, with KCl)", "Ba₂PbO₄ ends, before relaxing and in one cell of its face, in BaO, PbO₂ at 2.2 Å"], "other_endings": [], "bonding": "shortest distance across 2.51 Å (O–K, the film's atom first); contacts within 1.17 times their covalent radii and 0.7 Å of both atoms' shortest: O–K 2.0 per nm² at 2.51–2.58 Å, Ba–Cl 4.1 per nm² at 3.27–3.51 Å", "structure": {"cell_A": [[6.987, 6.987, 0.0], [-6.987, 6.987, 0.0], [0.0, 0.0, 53.76]], "symbols": "K Cl Sn Cl Cl Cl Cl Cl K K Cl Sn Cl Cl Cl Cl Cl K K Cl Sn Cl Cl Cl Cl Cl K K Cl Sn Cl Cl Cl Cl Cl K K Cl Sn Cl Cl Cl Cl Cl K K Cl Sn Cl Cl Cl Cl Cl K K Cl Sn Cl Cl Cl Cl Cl K K Cl Sn Cl Cl Cl Cl Cl K O Ba Pb O O Ba O O Ba Pb O O Ba O O Ba Pb O O Ba O O Ba Pb O O Ba O O Ba Pb O O Ba O O Ba Pb O O Ba O O Ba Pb O O Ba O O Ba Pb O O Ba O O Ba Pb O O Ba O O Ba Pb O O Ba O O Ba Pb O O Ba O O Ba Pb O O Ba O O Ba Pb O O Ba O O Ba Pb O O Ba O O Ba Pb O O Ba O", "substrate_atoms": 72, "positions_from_the_learned_potential_A": [[-3.55, 6.99, 7.82], [3.45, 3.49, 7.24], [-3.49, 10.48, 9.7], [1.78, 5.22, 9.77], [-1.77, 8.74, 9.71], [-5.21, 8.75, 9.77], [5.21, 5.22, 9.71], [-3.45, 10.48, 12.14], [0.01, 3.49, 12.19], [-3.49, 6.99, 12.28], [6.98, 6.99, 12.25], [0.0, 0.0, 14.69], [-1.72, 8.71, 14.69], [1.72, 5.26, 14.69], [5.26, 5.26, 14.69], [1.72, 1.72, 14.69], [0.0, 0.0, 17.13], [-3.49, 6.99, 17.16], [-0.0, 10.48, 17.16], [-3.49, 10.48, 17.2], [3.49, 3.49, 19.63], [1.77, 5.22, 19.63], [-1.77, 8.76, 19.63], [1.77, 1.77, 19.63], [5.22, 5.22, 19.63], [3.53, 3.54, 22.1], [0.14, 3.5, 22.06], [-3.63, 7.04, 21.88], [0.0, 13.83, 22.14], [-6.92, 7.04, 24.57], [-1.66, 8.81, 24.94], [1.38, 5.07, 25.29], [5.07, 5.61, 24.69], [-5.02, 8.48, 24.4], [-1.4, 6.11, 27.07], [-3.14, 3.48, 26.53], [3.43, 6.99, 7.82], [3.45, 10.47, 7.24], [-3.49, 3.49, 9.7], [-5.21, 5.22, 9.77], [5.21, 8.74, 9.71], [1.77, 8.75, 9.77], [-1.77, 5.22, 9.71], [-3.45, 3.5, 12.14], [0.01, 10.48, 12.19], [3.5, 6.99, 12.28], [-0.01, 6.99, 12.25], [0.0, 6.99, 14.69], [5.26, 8.71, 14.69], [-5.26, 5.26, 14.69], [-1.72, 5.26, 14.69], [1.72, 8.71, 14.69], [0.0, 6.99, 17.13], [3.49, 6.99, 17.16], [-0.0, 3.49, 17.16], [-3.49, 3.49, 17.2], [3.49, 10.48, 19.63], [1.77, 12.2, 19.63], [-1.77, 1.77, 19.63], [1.77, 8.76, 19.63], [-1.77, 5.22, 19.63], [3.41, 10.41, 22.08], [-0.02, 10.53, 21.98], [3.73, 7.01, 21.95], [0.89, 7.65, 22.98], [-0.16, 6.89, 25.05], [-1.45, 1.97, 24.46], [1.51, 11.99, 24.65], [-1.7, 5.52, 23.75], [1.39, 8.37, 26.41], [-6.79, 7.12, 27.03], [-0.45, 10.95, 26.79], [1.14, 1.85, 46.52], [-4.45, 6.04, 46.26], [-3.05, 3.25, 44.42], [-2.36, 5.35, 44.42], [1.83, 10.93, 44.42], [-4.46, 6.04, 42.54], [-3.05, 3.26, 42.28], [-4.45, 6.04, 40.03], [-3.05, 3.25, 39.76], [-4.45, 6.04, 37.89], [1.84, 10.93, 37.89], [-2.36, 5.34, 37.89], [1.14, 1.85, 36.03], [-4.45, 6.04, 35.76], [0.81, 1.76, 33.52], [-4.45, 5.94, 33.22], [1.12, 1.84, 31.43], [-6.54, 6.74, 30.99], [-3.8, 8.11, 31.75], [-4.27, 6.54, 29.36], [3.74, 9.9, 29.1], [-1.66, 7.44, 46.52], [-0.26, 4.65, 46.26], [1.14, 1.85, 44.42], [1.83, 3.95, 44.42], [-0.96, 2.55, 44.42], [-0.27, 4.64, 42.54], [1.14, 1.86, 42.28], [-0.26, 4.64, 40.03], [1.14, 1.85, 39.76], [-0.26, 4.64, 37.89], [-0.95, 2.55, 37.89], [1.84, 3.95, 37.89], [-1.66, 7.44, 36.03], [-0.26, 4.65, 35.76], [-1.62, 7.07, 33.55], [-0.38, 4.62, 33.23], [-1.66, 7.47, 31.48], [-2.38, 5.37, 31.0], [0.42, 6.74, 31.25], [0.15, 4.53, 29.41], [1.56, 2.09, 29.39], [-0.26, 11.64, 46.52], [1.14, 8.84, 46.26], [2.53, 6.04, 44.42], [3.23, 8.14, 44.42], [0.44, 6.74, 44.42], [1.13, 8.83, 42.54], [2.54, 6.05, 42.28], [1.14, 8.84, 40.03], [2.54, 6.04, 39.76], [1.14, 8.84, 37.89], [0.44, 6.74, 37.89], [3.23, 8.14, 37.89], [-0.26, 11.63, 36.03], [1.14, 8.84, 35.76], [-0.12, 11.93, 33.5], [1.25, 8.83, 33.25], [-0.23, 11.64, 31.37], [-0.93, 9.54, 31.86], [1.82, 10.86, 31.39], [1.06, 8.82, 29.57], [2.59, 5.89, 29.37], [-3.06, 3.25, 46.52], [5.33, 7.44, 46.26], [-0.26, 11.63, 44.42], [-6.55, 6.74, 44.42], [4.63, 5.34, 44.42], [5.32, 7.44, 42.54], [-0.26, 11.64, 42.28], [5.33, 7.44, 40.03], [-0.26, 11.63, 39.76], [5.33, 7.44, 37.89], [4.64, 5.34, 37.89], [-6.55, 6.74, 37.89], [-3.05, 3.25, 36.03], [5.33, 7.44, 35.76], [-2.95, 3.36, 33.4], [5.35, 7.46, 33.23], [-3.05, 3.3, 31.2], [3.25, 8.14, 31.41], [-0.96, 2.55, 31.09], [5.05, 7.44, 29.46], [-0.44, 11.17, 29.32], [2.53, 6.05, 46.52], [-3.05, 10.24, 46.26], [-1.66, 7.44, 44.42], [-0.96, 9.54, 44.42], [-3.76, 8.13, 44.42], [-3.06, 10.23, 42.54], [-1.66, 7.45, 42.28], [-3.05, 10.23, 40.03], [-1.65, 7.44, 39.76], [-3.05, 10.23, 37.89], [-3.75, 8.14, 37.89], [-0.96, 9.53, 37.89], [2.54, 6.04, 36.03], [-3.05, 10.23, 35.76], [2.53, 6.17, 33.56], [-3.07, 10.31, 33.27], [2.53, 6.05, 31.46], [1.81, 3.97, 31.64], [4.65, 5.35, 31.46], [-3.03, 10.3, 29.61], [-1.92, 7.94, 29.48]], "relaxed_positions_A": [[-3.55, 6.99, 7.82], [3.45, 3.49, 7.24], [-3.49, 10.48, 9.7], [1.78, 5.22, 9.77], [-1.77, 8.74, 9.71], [-5.21, 8.75, 9.77], [5.21, 5.22, 9.71], [-3.45, 10.48, 12.14], [0.01, 3.49, 12.19], [-3.49, 6.99, 12.28], [6.98, 6.99, 12.25], [0.0, 0.0, 14.69], [-1.72, 8.71, 14.69], [1.72, 5.26, 14.69], [5.26, 5.26, 14.69], [1.72, 1.72, 14.69], [0.0, 0.0, 17.13], [-3.49, 6.99, 17.16], [0.0, 10.48, 17.16], [-3.49, 10.48, 17.2], [3.49, 3.49, 19.63], [1.77, 5.22, 19.63], [-1.77, 8.76, 19.63], [1.77, 1.77, 19.63], [5.22, 5.22, 19.63], [3.52, 3.53, 22.08], [0.22, 3.5, 22.2], [-3.63, 7.03, 21.94], [0.06, 13.83, 22.15], [-6.91, 7.0, 24.6], [-1.56, 8.82, 24.7], [1.39, 5.01, 25.23], [5.09, 5.55, 24.63], [-5.01, 8.45, 24.45], [-1.35, 6.21, 27.02], [-3.08, 3.5, 26.56], [3.43, 6.99, 7.82], [3.45, 10.47, 7.24], [-3.49, 3.49, 9.7], [-5.21, 5.22, 9.77], [5.21, 8.74, 9.71], [1.77, 8.75, 9.77], [-1.77, 5.22, 9.71], [-3.45, 3.5, 12.14], [0.01, 10.48, 12.19], [3.5, 6.99, 12.28], [-0.01, 6.99, 12.25], [0.0, 6.99, 14.69], [5.26, 8.71, 14.69], [-5.26, 5.26, 14.69], [-1.72, 5.26, 14.69], [1.72, 8.71, 14.69], [0.0, 6.99, 17.13], [3.49, 6.99, 17.16], [0.0, 3.49, 17.16], [-3.49, 3.49, 17.2], [3.49, 10.48, 19.63], [1.77, 12.2, 19.63], [-1.77, 1.77, 19.63], [1.77, 8.76, 19.63], [-1.77, 5.22, 19.63], [3.4, 10.42, 22.06], [-0.01, 10.48, 22.09], [3.83, 7.02, 22.01], [0.95, 7.53, 22.88], [-0.11, 6.87, 25.0], [-1.46, 1.92, 24.44], [1.53, 11.96, 24.67], [-1.68, 5.48, 23.73], [1.43, 8.35, 26.34], [-6.83, 7.08, 27.04], [-0.51, 10.89, 26.81], [1.12, 1.87, 46.53], [-4.47, 6.06, 46.27], [-3.07, 3.27, 44.42], [-2.38, 5.37, 44.43], [1.82, 10.95, 44.43], [-4.47, 6.06, 42.55], [-3.07, 3.28, 42.29], [-4.47, 6.06, 40.04], [-3.07, 3.27, 39.77], [-4.47, 6.06, 37.9], [1.82, 10.95, 37.9], [-2.37, 5.36, 37.9], [1.12, 1.87, 36.03], [-4.47, 6.06, 35.76], [0.8, 1.78, 33.52], [-4.47, 5.95, 33.23], [1.1, 1.86, 31.43], [-6.57, 6.76, 31.01], [-3.81, 8.13, 31.69], [-4.31, 6.55, 29.42], [3.74, 9.9, 29.08], [-1.67, 7.46, 46.53], [-0.27, 4.67, 46.27], [1.12, 1.87, 44.42], [1.82, 3.97, 44.43], [-0.98, 2.57, 44.43], [-0.28, 4.66, 42.55], [1.12, 1.88, 42.29], [-0.27, 4.66, 40.04], [1.12, 1.87, 39.77], [-0.27, 4.67, 37.9], [-0.97, 2.57, 37.9], [1.82, 3.97, 37.9], [-1.67, 7.46, 36.03], [-0.27, 4.67, 35.76], [-1.66, 7.09, 33.54], [-0.42, 4.63, 33.24], [-1.67, 7.48, 31.47], [-2.37, 5.37, 31.0], [0.42, 6.77, 31.27], [0.1, 4.58, 29.48], [1.52, 2.11, 29.38], [-0.28, 11.66, 46.53], [1.12, 8.86, 46.27], [2.52, 6.07, 44.42], [3.21, 8.16, 44.43], [0.42, 6.76, 44.43], [1.12, 8.85, 42.55], [2.52, 6.07, 42.29], [1.12, 8.86, 40.04], [2.52, 6.06, 39.77], [1.12, 8.86, 37.9], [0.43, 6.76, 37.9], [3.22, 8.16, 37.9], [-0.27, 11.65, 36.03], [1.12, 8.86, 35.76], [-0.12, 11.93, 33.49], [1.26, 8.86, 33.25], [-0.24, 11.66, 31.36], [-0.94, 9.56, 31.82], [1.82, 10.91, 31.33], [1.06, 8.85, 29.58], [2.57, 5.91, 29.38], [-3.07, 3.27, 46.53], [5.32, 7.46, 46.27], [-0.28, 11.65, 44.42], [-6.57, 6.76, 44.43], [4.61, 5.36, 44.43], [5.31, 7.46, 42.55], [-0.27, 11.66, 42.29], [5.32, 7.46, 40.04], [-0.27, 11.65, 39.77], [5.32, 7.46, 37.9], [4.62, 5.36, 37.9], [-6.56, 6.76, 37.9], [-3.07, 3.27, 36.03], [5.32, 7.46, 35.76], [-3.0, 3.39, 33.39], [5.36, 7.48, 33.24], [-3.07, 3.31, 31.19], [3.22, 8.17, 31.4], [-0.98, 2.57, 31.12], [5.04, 7.43, 29.51], [-0.48, 11.21, 29.3], [2.52, 6.07, 46.53], [-3.07, 10.26, 46.27], [-1.67, 7.46, 44.42], [-0.98, 9.56, 44.43], [-3.77, 8.15, 44.43], [-3.08, 10.25, 42.55], [-1.67, 7.47, 42.29], [-3.07, 10.25, 40.04], [-1.67, 7.46, 39.77], [-3.07, 10.25, 37.9], [-3.76, 8.16, 37.9], [-0.97, 9.56, 37.9], [2.52, 6.06, 36.03], [-3.07, 10.25, 35.76], [2.54, 6.21, 33.56], [-3.08, 10.33, 33.27], [2.51, 6.07, 31.47], [1.79, 3.99, 31.63], [4.64, 5.38, 31.47], [-3.07, 10.31, 29.65], [-1.91, 7.93, 29.46]], "largest_force_eV_per_A": 0.034}, "notes_on_the_results": {"warnings": ["K₂SnCl₆'s bare levels, and so the dipole, are those of its partly filled plane, and may be far from a real surface's. So may the line-up, where the crystals hardly bond.", "The joined cell has rearranged, moving an atom of K in K₂SnCl₆ by 3.1 Å, and another search could end elsewhere."]}, "run_times": ["structure search with the learned potential PET-MAD and D3 (177 atoms): 323 s on 16 vCPUs (Intel Xeon).", "r²SCAN+rVV10 potentials and edges of a bulk crystal in our DFT code, 2 runs (7 to 9 atoms): 5 to 9 s each on 16 vCPUs (AMD EPYC, Intel Xeon).", "HSE06 band edges of a bulk crystal in our DFT code, 2 runs (7 to 9 atoms): 8 to 12 s each on 16 vCPUs (AMD EPYC, Intel Xeon).", "r²SCAN+rVV10 relaxation of a slab in our DFT code, 3 runs (72 to 177 atoms): 144 to 863 s each on 16 vCPUs (Intel Xeon).", "r²SCAN+rVV10 single point of a slab in our DFT code, 3 runs (72 to 177 atoms): 34 to 191 s each on 16 vCPUs (Intel Xeon)."]}